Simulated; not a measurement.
{"subject": "a clean grain boundary", "material": "NiAl (CsCl type)", "boundary": "Σ7 (321)[-111] symmetric tilt boundary", "method": "Plane-wave PAW DFT in our DFT code, at 0 K, without vibrations or spin–orbit coupling. The cell is a periodic bicrystal of 68 atoms, with two equivalent boundaries about 13 Å apart. r²SCAN relaxed its atoms (to 0.01 eV/Å, from a shaken start in place of the program's test for saddles) and its third vector, with the other two held at r²SCAN's bulk lattice. The boundary's energy is the bicrystal's excess over the perfect crystal, on the same k-points in the plane. The work of separation is the energy to part one boundary into two faces in the same repeat, so it has no plastic work and no larger reconstruction. The faces are as the cut leaves them, and may keep part of the boundary. r²SCAN relaxed the faces on a coarser mesh, and their energy is on the bicrystal's. The values in PBEsol and RPBE are single points on r²SCAN's structures, scaled evenly to each method's own bulk volume. The bicrystal's mesh has 108 k-points, a Gaussian smearing of 0.15 eV is extrapolated to none, and the smooth cutoff's middle is 480 eV in r²SCAN, 450 eV in PBEsol and 450 eV in RPBE. The search for lower electronic states was on for these energies.", "search": "Potentials only proposed the structures. 787 trials, many with annealing, varied the grains' slide and the boundary's number of atoms, in repeats of up to 3 coincidence cells, at the crystal's own composition. Most ran on the learned potential NEP89, and the learned potential PET-MAD ranked the best. The first two searches, which were independent, ended on the same energy. r²SCAN relaxed 5 candidates, and this is the lowest that ended soundly, or the simplest within 0.003 J/m² plus 0.7% of it. The cut is the weakest that the potential found among 43 flat and wavy ones.", "lab_check": "Our energies of conducting compounds' boundaries have no lab check, as we found no usable measurement.", "our_tests": "These are of samples from all our crystals. Of 62 boundaries searched again, about three times as long and from other seeds, 4 fell by 3 to 5% in energy and no other by over 1%. In 30, grains 1.7 times as thick changed the energy by 1.3% on average (at most 6.5%), and the excess volume by 0.03 Å (10% of its mean). Relaxing 13 again, with no symmetry and the program's own tolerances and test for saddles, left 12 within 0.5%, while one grain of the other transformed. On six, VASP's r²SCAN was within 3% of our DFT code's in the work of separation, and in the energy within 4%, or 0.003 J/m² for a twin of 0.02.", "doubts": ["Its work of separation is an upper bound, as a larger repeat or a further search may find a weaker cut."], "geometry": {"relation": "The upper grain is the lower one turned by 180° about the boundary's normal.", "disorientation_deg": 38.2, "lower_grain's_directions": {"x": "[-111]", "y": "[1-45]"}, "r²SCAN_lattice_constants_A": [2.864, 2.864, 2.864], "in_series": ["symmetric tilt about [-111], at 38.2° (the tilt angle, which is 0° on (110))", "symmetric tilt about [11-2], at 135.6° (the tilt angle, which is 0° on (1-10))"]}, "boundary_energy_J_m2": {"r²SCAN": 1.102, "PBEsol": 1.028, "RPBE": 0.896}, "work_of_separation_J_m2": {"r²SCAN": 3.0, "PBEsol": 3.15, "RPBE": 2.44}, "agreement": "The methods agree on the sign of the boundary's energy, and span 19% of r²SCAN's value. The methods agree on the sign of the work of separation, and span 24% of r²SCAN's value.", "r²SCAN_form": {"about": "A bond joins unlike atoms within 3.1 Å, so any between like atoms go uncounted. An atom is disturbed if its nearest shells, of twelve or more atoms, lie, as a root mean square, over a tenth of the shortest bond from their places in either grain. A hole's radius is the distance from its middle to the nearest nucleus. Counts are for one boundary.", "excess_volume_A3_per_A2": 0.23, "repeat_in_coincidence_cells": 1, "repeat's_area_A2": 30.7, "the_boundary's_plane_is": "no mirror or glide plane", "disturbed_atoms_per_nm2": 52.1, "net_bonds_missing_per_nm2": 16.3, "bonds_cut_in_separation_per_nm2": 22.8, "shortest_distances_A": {"bicrystal": {"Al–Al": 2.64, "Al–Ni": 2.34, "Ni–Ni": 2.56}, "bulk": {"Al–Al": 2.86, "Al–Ni": 2.48, "Ni–Ni": 2.86}}, "roomiest_hole's_radius_A": {"bicrystal": 1.91, "bulk": 1.6}}, "r²SCAN_sites": {"about": "The 12 most disturbed of the boundary's unlike sites, and then the bulk's.", "columns": ["element", "height_over_the_boundary_A", "in_each_repeat", "bonds", "shortest_bond_A", "mean_bond_A", "voronoi_volume_A3", "bader_charge_e"], "rows": [["Ni", 0.62, 1, 7, 2.34, 2.45, 11.9, -1.97], ["Al", 0.62, 1, 7, 2.35, 2.46, 12.3, 1.86], ["Al", 1.09, 1, 8, 2.45, 2.52, 12.7, 1.82], ["Ni", 1.19, 1, 7, 2.47, 2.5, 13.0, -1.68], ["Al", -0.48, 1, 7, 2.39, 2.47, 12.1, 1.83], ["Ni", -0.45, 1, 7, 2.4, 2.48, 12.1, -1.65], ["Ni", -1.37, 1, 8, 2.38, 2.62, 13.3, -1.45], ["Ni", -1.52, 1, 7, 2.34, 2.41, 11.2, -2.41], ["Al", -1.52, 1, 7, 2.34, 2.41, 11.3, 1.92], ["Al", 2.14, 1, 7, 2.39, 2.46, 11.9, 1.84], ["Ni", 2.07, 1, 7, 2.41, 2.48, 11.9, -1.64], ["Al", -1.83, 1, 7, 2.44, 2.55, 13.5, 1.76], ["Ni", "bulk", null, 8, 2.48, 2.48, 11.7, -1.94], ["Al", "bulk", null, 8, 2.48, 2.48, 11.7, 1.94]]}, "r²SCAN_other_forms": [{"repeat_in_coincidence_cells": 2, "boundary_energy_J_m2": 1.161, "excess_volume_A3_per_A2": 0.25}, {"repeat_in_coincidence_cells": 1, "boundary_energy_J_m2": 1.193, "excess_volume_A3_per_A2": 0.33}], "r²SCAN_structure": {"about": "The relaxed bicrystal, in Cartesian Å. One boundary lies at z = 13.24, and the other at about 0.", "cell": [[4.96, 0.0, 0.0], [1.653, 6.186, 0.0], [0.0, 0.0, 26.488]], "atoms": ["Ni 1.58 5.12 0.62", "Al 4.07 5.17 0.62", "Al 4.09 1.24 1.09", "Ni 1.61 1.29 1.19", "Ni 3.12 3.40 2.07", "Al 5.65 3.44 2.14", "Ni 4.92 5.72 2.78", "Al 2.42 5.68 2.80", "Ni 4.84 1.67 3.53", "Al 2.37 1.67 3.56", "Al 4.04 3.90 4.32", "Ni 1.57 3.89 4.36", "Ni 3.23 6.10 5.07", "Al 5.71 6.10 5.09", "Ni 3.22 2.13 5.86", "Al 0.74 2.11 5.86", "Ni 4.90 4.32 6.61", "Al 2.41 4.34 6.64", "Al 2.37 0.35 7.35", "Ni 4.83 0.34 7.40", "Al 4.05 2.56 8.15", "Ni 1.57 2.60 8.19", "Ni 3.31 4.76 8.92", "Al 5.75 4.79 8.97", "Ni 3.12 0.78 9.60", "Al 0.70 0.73 9.63", "Ni 4.92 3.03 10.41", "Al 2.44 3.13 10.49", "Al 4.17 5.17 11.42", "Al 4.08 1.20 11.72", "Ni 1.61 1.25 11.73", "Ni 1.78 5.23 11.87", "Al 5.76 3.24 12.76", "Ni 3.32 3.21 12.79", "Ni 5.03 1.07 13.86", "Al 2.54 1.02 13.87", "Al 2.52 4.95 14.33", "Ni 5.01 4.90 14.44", "Ni 3.49 2.78 15.32", "Al 0.96 2.74 15.38", "Ni 1.70 0.47 16.02", "Al 4.19 0.50 16.04", "Ni 1.78 4.51 16.77", "Al 4.24 4.52 16.80", "Al 2.58 2.29 17.56", "Ni 5.04 2.30 17.61", "Ni 3.38 0.09 18.32", "Al 0.91 0.08 18.34", "Ni 3.39 4.06 19.10", "Al 5.88 4.08 19.11", "Ni 1.71 1.87 19.85", "Al 4.20 1.85 19.88", "Al 4.24 5.83 20.59", "Ni 1.78 5.84 20.64", "Al 2.56 3.63 21.39", "Ni 5.04 3.58 21.44", "Ni 3.31 1.42 22.16", "Al 0.87 1.39 22.21", "Ni 3.49 5.41 22.84", "Al 5.91 5.46 22.88", "Ni 1.69 3.16 23.66", "Al 4.17 3.06 23.73", "Al 2.44 1.02 24.66", "Al 2.53 4.99 24.97", "Ni 5.01 4.94 24.97", "Ni 4.84 0.95 25.12", "Al 0.86 2.94 26.01", "Ni 3.29 2.98 26.04"]}, "run_times": ["search for the boundary's low forms, on the learned potential NEP89 (in LAMMPS) and the learned potential PET-MAD, 2 runs: 445 to 507 s each on 16 vCPUs (AMD EPYC, Intel Xeon).", "r²SCAN relaxation of the bulk, in our DFT code (2 atoms): 13 s on 16 vCPUs (AMD EPYC).", "r²SCAN relaxation of one form of the boundary, with single points of it and of the perfect crystal, in our DFT code, 5 runs (64 to 128 atoms): 96 to 417 s each on 16 vCPUs (AMD EPYC).", "choice of the supercell (204 atoms): 2 s on 16 vCPUs (Intel Xeon).", "r²SCAN relaxation of the boundary's supercell, in our DFT code, 2 runs (204 atoms): 71 to 232 s each on 16 vCPUs (AMD EPYC).", "search for the weakest cut, on the learned potential PET-MAD (68 atoms): 66 s on 16 vCPUs (AMD EPYC).", "r²SCAN relaxation and single point of the cleaved cell, in our DFT code (68 atoms): 403 s on 16 vCPUs (AMD EPYC).", "r²SCAN single points of the bicrystal and the perfect crystal, in our DFT code, 2 runs (64 to 68 atoms): 225 to 328 s each on 16 vCPUs (AMD EPYC).", "PBEsol relaxation of the bulk, in our DFT code (2 atoms): 12 s on 16 vCPUs (AMD EPYC).", "PBEsol single points of the bicrystal and the perfect crystal, in our DFT code (68 atoms): 163 s on 16 vCPUs (AMD EPYC).", "PBEsol single point of the cleaved cell, in our DFT code (68 atoms): 197 s on 16 vCPUs (AMD EPYC).", "RPBE relaxation of the bulk, in our DFT code (2 atoms): 17 s on 16 vCPUs (AMD EPYC).", "RPBE single points of the bicrystal and the perfect crystal, in our DFT code (68 atoms): 153 s on 16 vCPUs (AMD EPYC).", "RPBE single point of the cleaved cell, in our DFT code (68 atoms): 154 s on 16 vCPUs (AMD EPYC).", "r²SCAN single points of the bicrystal and the perfect crystal, in our DFT code (128 atoms): 258 s on 32 vCPUs (AMD EPYC)."]}